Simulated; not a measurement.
{"property": "nucleation of a metal on a surface: a small cluster, flat against heaped", "metal": "Au", "atoms": 4, "substrate": "Ru(0001), with a full layer of H in fcc hollows", "series": ["Au clusters on Ru(0001), with a full layer of H in fcc hollows, by the number of atoms", "Clusters of 4 atoms on Ru(0001), with a full layer of H in fcc hollows, by the metal", "Clusters of 4 Au atoms, by the substrate"], "slab": "The slab was cut from the bulk crystal, with 4 atomic layers. The lowest 2 are held at the bulk's places. Its cell has 80 atoms.", "method": "Plane-wave PAW DFT, with a dipole correction, a 3×3 k-mesh and 0.15 eV of Gaussian smearing, from which the energies are extrapolated to none. r²SCAN+rVV10 (cutoff 510 eV) chose the structures. RPBE (510 eV) and PBEsol (510 eV) relaxed those again wherever they give a value, with no wider search. All are on r²SCAN+rVV10's lattice. In the DFT code each final energy had a search for lower electronic states with collinear spins, which doesn't try every magnetic order. There is no spin–orbit, zero-point or thermal term, and no vibrations were calculated. The free atom is in each method's lowest state, which needn't be the real atom's.", "search": "The learned potentials PET-MAD-S v1.6.0 and PET-OMat-S v1.0.0 (with D3) and a third one relaxed 450 random, grown and altered starts, and any that split or came within 4.3 Å of its periodic image was dropped. r²SCAN+rVV10 at 450 eV on a 2×2 k-mesh shifted off Γ began to relax 22 of their low structures, and went on with 6, of which 2 had the full settings. A potential also chose some of the relaxations' steps, but every structure here ends on DFT's own forces (at most 0.06 eV/Å, or 0.08 in the other relaxed methods).", "definitions": "A cluster is heaped if an atom sits on top of others, or stands over 1.2 Å above one and clearly further from the slab, so an upright one counts. Any other is called flat, and can be tilted, puckered or even three-dimensional. Either may be a saddle. One under which a bond of the slab has parted counts apart, as reacted. Reactions, alloying and defects weren't searched for. But for their difference, the energies are of the lower of flat and heaped, and a positive binding is a gain.", "known_errors": "This method missed our own marks against measurements. In r²SCAN+rVV10, dimers' binding on metals had a median error of 47% (0.09 eV; always guessing the measured median gives 34%), too strong in 6 of 14, with the right sign in 10 of 11 changes over 0.1 eV. Lone atoms' binding, nearly all on metals, had a median error of 26% (0.53 eV; always guessing the measured median gives 15%), too strong in 21 of 26, with the right sign in 48 of 62 changes over 0.1 eV. Whether the flat cluster of six is the lower gave the observed wetting in 50 of 59 pairs, and wrongly said 'wets' in 9 and 'does not wet' in 0, while guessing that metals alone are wetted gets 50. No nitride, silica or passivated face was among these. A search of twice the effort from another seed, on 25 random pairs of this sort, ended over 0.1 eV lower for 8 of 129 structures and as much higher for 1 (by at most 1.2 eV, or 11% of that one's binding against free atoms). It found 6 forms that the first hadn't, and missed 3. With a denser mesh (and a metal one layer thicker) or a wider sheet, the binding per atom of 12 clusters of four against free atoms moved by at most 0.09 eV (2%). Heaped less flat moved by at most 0.11 eV (10% of its mean size), but for one case whose new search missed the lowest heap, by 2.0 eV.", "doubts": ["Some of these results are doubtful; see the notes after them."], "energies_eV": {"heaped less flat, for the whole cluster (positive if flat is lower)": {"r²SCAN+rVV10": -0.44, "RPBE": -0.77, "PBEsol": -0.41}, "binding per atom, against lone adatoms": {"r²SCAN+rVV10": 0.67, "RPBE": 0.57, "PBEsol": 0.65}, "binding of the last atom, against a lone adatom": {"r²SCAN+rVV10": 1.04, "RPBE": 0.61, "PBEsol": 0.96}, "energy per atom over the bulk metal": {"r²SCAN+rVV10": 0.92, "RPBE": 0.61, "PBEsol": 0.81}, "binding per atom, against free atoms": {"r²SCAN+rVV10": 2.9, "RPBE": 1.84, "PBEsol": 2.93}, "binding against two clusters, of 2 and 2 atoms": {"r²SCAN+rVV10": 2.39, "RPBE": 1.0, "PBEsol": 2.36}}, "agreement_on_the_sign": {"heaped less flat, for the whole cluster (positive if flat is lower)": "all 3 methods agree", "binding per atom, against lone adatoms": "all 3 methods agree"}, "structures_in_r²SCAN+rVV10": {"surface_cell_ang": [[10.79, 0.0], [-5.39, 9.34]], "flat": {"shape": "planar", "raised_atoms": 0, "distances_between_neighbours_ang": [2.72, 2.72, 2.74, 2.74, 2.78], "each_atom's_nearest_in_the_slab_ang": ["H 2.02, H 2.32", "H 2.11, H 2.11", "H 2.02", "H 2.02"], "heights_over_the_clean_slab's_highest_atom_but_H_ang": [2.42, 2.39, 2.42, 2.36], "largest_move_of_a_slab_atom_but_H_ang": 0.11, "bader_charge_e": -0.23, "atoms'_Hirshfeld_moments_muB": [0.0, 0.0, 0.0, 0.0], "moment_of_the_cell_muB": 0.0, "work_function_eV": 4.85, "binding_within_the_cluster_lifted_off_and_frozen_eV": 6.59, "binding_of_that_frozen_cluster_to_the_slab_eV": 4.55, "distance_to_its_periodic_image_ang": 7.1, "atoms_from_its_middle_ang": ["Au 1.39 -0.01 0.02", "Au 0.00 2.36 -0.01", "Au -1.39 -0.01 0.02", "Au 0.00 -2.34 -0.04"], "nearest_slab_atoms_ang": ["H -2.79 0.75 -1.21", "H 2.79 0.75 -1.22", "H 0.00 -3.98 -1.22", "H -1.41 3.28 -1.27", "H 1.41 3.28 -1.28", "H 1.97 -1.88 -1.22", "H -1.97 -1.88 -1.22", "H 0.00 0.76 -1.86", "Ru -1.33 -3.13 -2.39", "Ru 1.34 -3.13 -2.38", "Ru 0.00 3.91 -2.36", "Ru -2.71 -0.78 -2.35", "Ru 2.71 -0.78 -2.35", "Ru 0.00 -0.86 -2.48", "Ru -1.43 1.59 -2.42", "Ru 1.43 1.59 -2.42", "H 0.00 5.44 -1.33", "H -4.07 -1.53 -1.37", "H 4.08 -1.53 -1.37"]}, "heaped": {"shape": "three-dimensional", "raised_atoms": 1, "distances_between_neighbours_ang": [2.68, 2.68, 2.68, 2.85, 2.85, 2.85], "each_atom's_nearest_in_the_slab_ang": ["H 1.92, Ru 2.77, Ru 2.77, Ru 2.95", "H 1.92, Ru 2.77, Ru 2.77, Ru 2.95", "H 1.92, Ru 2.77, Ru 2.77, Ru 2.95", "H 4.04"], "heights_over_the_clean_slab's_highest_atom_but_H_ang": [2.36, 2.36, 2.36, 4.47], "largest_move_of_a_slab_atom_but_H_ang": 0.1, "bader_charge_e": -0.16, "atoms'_Hirshfeld_moments_muB": [0.0, 0.0, 0.0, 0.0], "moment_of_the_cell_muB": 0.0, "work_function_eV": 4.42, "binding_within_the_cluster_lifted_off_and_frozen_eV": 5.63, "binding_of_that_frozen_cluster_to_the_slab_eV": 5.95, "distance_to_its_periodic_image_ang": 7.9, "atoms_from_its_middle_ang": ["Au 1.43 0.82 -0.53", "Au -1.43 0.82 -0.53", "Au 0.00 -1.65 -0.53", "Au 0.00 0.00 1.58"], "nearest_slab_atoms_ang": ["H 2.77 1.60 -1.66", "H 0.00 -3.20 -1.66", "H -2.77 1.60 -1.66", "H 1.98 -1.14 -1.74", "H -1.98 -1.15 -1.74", "H 0.00 2.29 -1.74", "Ru -1.37 2.33 -2.85", "Ru 1.37 2.33 -2.85", "Ru -1.33 -2.35 -2.85", "Ru -2.70 0.02 -2.85", "Ru 1.33 -2.35 -2.85", "Ru 2.70 0.02 -2.85", "Ru 0.00 0.00 -2.98", "H -2.69 -3.16 -1.87", "H 1.39 3.91 -1.87", "H -1.39 3.91 -1.87", "H -4.08 -0.75 -1.87", "H 4.08 -0.75 -1.87", "H 2.69 -3.16 -1.87"]}}, "lone_adatom": {"binding_against_the_free_atom_eV": {"r²SCAN+rVV10": 2.22, "RPBE": 1.27, "PBEsol": 2.27}, "in_r²SCAN+rVV10": {"each_atom's_nearest_in_the_slab_ang": ["H 2.12, H 2.12, H 2.12, Ru 2.78, Ru 2.79, Ru 2.79"], "heights_over_the_clean_slab's_highest_atom_but_H_ang": [2.31], "largest_move_of_a_slab_atom_but_H_ang": 0.02, "bader_charge_e": -0.06, "atoms'_Hirshfeld_moments_muB": [0.0], "moment_of_the_cell_muB": 0.0, "work_function_eV": 4.72}}, "free_atom's_unpaired_electrons": {"r²SCAN+rVV10": 1.0, "RPBE": 1.0, "PBEsol": 1.0}, "bulk_metal_cohesive_energy_eV": {"r²SCAN+rVV10": 3.82, "RPBE": 2.46, "PBEsol": 3.73}, "clean_slab_in_r²SCAN+rVV10": {"work_function_eV": 5.06}, "other_runs": "Those of the lone adatom, the clean slab and the other references are in this pair's record of two atoms, and each smaller cluster's in its own.", "notes_on_the_results": {"doubts": ["With 1 and 2 Au a reacted structure lies lower in r²SCAN+rVV10, so the intact ones that the energies use are only metastable."]}, "run_times": ["relaxations with a learned potential, and not DFT, 5 runs (84 atoms): 1 to 11 s each on one shared H100.", "search for a cluster's structures on the learned potential PET-MAD-S v1.6.0 (84 atoms): 344 s on 8 vCPUs (AMD EPYC).", "search for a cluster's structures on the learned potential PET-OMat-S v1.0.0 (84 atoms): 284 s on 8 vCPUs (AMD EPYC).", "r²SCAN+rVV10 points of a first look at a cluster, in the DFT code, 6 runs (84 atoms): 85 to 115 s each on 8 vCPUs (AMD EPYC, AMD EPYC 9755, Intel Xeon).", "r²SCAN+rVV10 points of a first look at a cluster (first steps chosen on PET-MAD-S v1.6.0, corrected to them), in the DFT code, 4 runs (84 atoms): 94 to 268 s each on 8 vCPUs (AMD EPYC, AMD EPYC 9755, Intel Xeon).", "r²SCAN+rVV10 points of a first look at a cluster (first steps chosen on PET-OMat-S v1.0.0, corrected to them), in the DFT code, 12 runs (84 atoms): 97 to 346 s each on 8 vCPUs (AMD EPYC, AMD EPYC 9755, Intel Xeon).", "r²SCAN+rVV10 points that relax a cluster (first steps chosen on PET-MAD-S v1.6.0, corrected to them), in the DFT code (84 atoms): 166 s on 8 vCPUs (AMD EPYC).", "r²SCAN+rVV10 points that relax a cluster, with the search for lower states (first steps chosen on PET-MAD-S v1.6.0, corrected to them), in the DFT code, 2 runs (84 atoms): 1,386 to 1,859 s each on 16 vCPUs (AMD EPYC, AMD EPYC 9755).", "RPBE points that relax a cluster, with the search for lower states (first steps chosen on PET-MAD-S v1.6.0, corrected to them), in the DFT code, 2 runs (84 atoms): 524 to 708 s each on 16 vCPUs (AMD EPYC 9755, Intel Xeon).", "PBEsol points that relax a cluster, with the search for lower states (first steps chosen on PET-MAD-S v1.6.0, corrected to them), in the DFT code, 2 runs (84 atoms): 372 to 2,150 s each on 16 vCPUs (AMD EPYC, Intel Xeon).", "r²SCAN+rVV10 single points of a cluster lifted off its slab, with the search for lower states, in the DFT code, 2 runs (4 atoms): 73 to 120 s each on 8 vCPUs (AMD EPYC, AMD EPYC 9755)."]}